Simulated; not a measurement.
{"property": "the segregation of a surface solute to a step, and its effect on the step's energy", "crystal": "fcc Cu", "terrace": "(111)", "step": "the B step (close-packed, with a triangular microfacet)", "guest": "Ge", "series": ["Solutes at the B step (close-packed, with a triangular microfacet) on Cu(111), by the guest", "Ge as a solute at steps, by the surface and its step"], "method": "Plane-wave PAW DFT in VASP 6.6.1, in r²SCAN+rVV10, PBEsol and RPBE, with the datasets Cu and Ge_d (made for PBE), a cutoff of 400 eV and 0.3 eV of first-order Methfessel–Paxton smearing, from which the energies are extrapolated to none. In rVV10, b is 11.95. PBEsol relaxed the atoms, keeping their symmetry, until no force passed 0.020 eV/Å, with rough real-space projectors and 8 k-points in the whole zone. Each method's energy is a single point on that structure, stretched to the method's own bulk lattice, on 40 k-points in PBEsol and as dense a mesh in the others. The runs have no spin. There is no spin–orbit, zero-point or thermal term. No reconstruction was tried, though some real faces and edges have one. The slab is a (332) vicinal face of 81 atoms, about 5 layers thick with its lowest 39 atoms held, whose terraces are 11.7 Å wide. It has one guest in each 7.6 Å along the steps. The k-mesh is about 1.4 times as dense each way as our usual one. All sites share that cell and k-mesh, and the single points have a dipole correction.", "definitions": "The guest took the place of one Cu atom in the top layer: in the terrace's middle, in the step's edge, or in its foot, which is the lower terrace's first bare row. It was also added against the step, where the next row would begin, and in each sort of hollow in the terrace's middle. Those slabs have one more Cu atom, which is counted at the bulk metal's energy, as if it came from a kink. Deeper sites, kinks and pairs of guests weren't tried, and any of them may lie lower. The binding is the lowest energy in the terrace's middle less the lowest at the step, so a positive one means that the guest gathers at steps. The ratio of occupancies is the Boltzmann factor of that alone, for dilute guests in equilibrium. The change in the step's energy is for moving one guest from the terraces to each 7.6 Å of step. Distances are PBEsol's, with the edge and the terrace's plane taken at the unrelaxed sites, and neighbours' coordinates are along the step, across it towards the lower terrace, and up from the terrace. A change in the work function is from the clean slab's, is converged only to about 0.04 eV, and is left out where a run's density hadn't settled enough for that.", "known_errors": "This method missed our check against 30 observations of whether a guest gathers at steps, which asked it to beat always guessing steps. The sign of r²SCAN+rVV10's binding was right in 27 of the 29 that it was run on, and PBEsol's and RPBE's in 28 of 30, exactly as many as by that guess. Every wrong sign was that of a binding within about 0.06 eV of zero, and r²SCAN+rVV10's for Fe in Pt compared unlike magnetic states. The test is weak: only two of the observed guests stay on terraces, several were seen as rows and not as single atoms, and it doesn't test the binding's size. Those counts are for our usual k-mesh. On a denser one, r²SCAN+rVV10's binding of S on Cu(100) goes from just under zero to 0.02 eV, which makes that sign wrong too. The cell's size is the largest numerical error that we found. In PBEsol tests of guests on Cu, Mo and Ru, terraces about 1.5 times as wide moved the binding by 0.01 to 0.12 eV, which is 5 to 40% of those over 0.1 eV. From five to seven layers, that of Cu in Mo ranged from 0.30 to 0.35 eV. From five to eight, that of In in Cu fell from 0.13 to 0.09 eV, though on a denser k-mesh only from 0.11 to 0.10. Denser meshes moved four guests' bindings by at most 0.02 eV (17%), but that of S on a thinner slab of Cu(100) from 0.03 to 0.06 eV. For 40 guests on Cu and Ag that we chose for their sensitivity to the mesh, one 1.4 times as dense each way as our usual one moved the bindings by a median of 0.03 eV and by at most 0.05 eV, and those over 0.1 eV by 4 to 30%. On Al, a mesh 1.7 times as dense each way as our usual one moved them by up to 0.05 eV, which took that of Ag from 0.25 to 0.20 eV (20%). Relaxing in each method moved those of In and O on Cu, which have no spin, by under 0.01 eV (5%). In r²SCAN+rVV10 it lowered that of Mo in Cu, whose moment differs between methods, by 0.03 eV (19%). Randomly moved starts found no lower site in four cases.", "binding_to_the_step_eV": {"r²SCAN+rVV10": 0.14, "PBEsol": 0.13, "RPBE": 0.09}, "agreement": "The methods agree on its sign, and their range is 36% of their mean.", "energies_relative_to_that_in_the_terrace_eV": {"in the edge": {"r²SCAN+rVV10": -0.14, "PBEsol": -0.13, "RPBE": -0.09}, "in the foot": {"r²SCAN+rVV10": 0.49, "PBEsol": 0.44, "RPBE": 0.38}, "added against the step": {"r²SCAN+rVV10": 0.21, "PBEsol": 0.21, "RPBE": 0.2}, "added on the terrace": {"r²SCAN+rVV10": 1.03, "PBEsol": 1.04, "RPBE": 0.86}}, "lowest_at_the_step": {"r²SCAN+rVV10": "in the edge", "PBEsol": "in the edge", "RPBE": "in the edge"}, "check_of_the_k_mesh": "On the relaxations' mesh, which is about 2.1 times as coarse each way, PBEsol's binding changes by -196 meV (152%), and its energies relative to the terrace by up to 196 meV.", "log10_of_the_ratio_of_the_best_step_site's_occupancy_to_the_best_terrace_site's": {"25 °C": {"r²SCAN+rVV10": 2.3, "PBEsol": 2.2, "RPBE": 1.6}, "200 °C": {"r²SCAN+rVV10": 1.5, "PBEsol": 1.4, "RPBE": 1.0}, "400 °C": {"r²SCAN+rVV10": 1.0, "PBEsol": 1.0, "RPBE": 0.7}}, "change_in_the_step's_energy_at_this_coverage_meV_per_ang": {"r²SCAN+rVV10": -18, "PBEsol": -17, "RPBE": -12}, "clean_step_energy_from_thicker_slabs_meV_per_ang": {"r²SCAN+rVV10": 125, "PBEsol": 119, "RPBE": 84}, "sites": [{"site": 1, "place": "in the terrace", "nearest_atoms": "6 Cu of the terrace at 2.51 to 2.54 Å and 3 Cu beneath the surface at 2.66 Å", "above_the_terrace's_plane_ang": 0.14, "energy_relative_to_that_in_the_terrace_eV": {"r²SCAN+rVV10": 0.0, "PBEsol": 0.0, "RPBE": 0.0}, "neighbours_from_the_guest_ang": ["Cu 1.26 -2.17 -0.13", "Cu -1.26 -2.17 -0.13", "Cu 1.26 2.17 -0.18", "Cu -1.26 2.17 -0.18", "Cu 2.53 0.00 -0.17", "Cu -2.53 0.00 -0.17", "Cu 1.25 0.70 -2.24", "Cu -1.25 0.70 -2.24", "Cu 0.00 -1.47 -2.22"]}, {"site": 2, "place": "in the edge", "nearest_atoms": "2 Cu of the terrace at 2.50 Å, 2 Cu of the edge at 2.52 Å, 1 Cu beneath the surface at 2.54 Å and 2 Cu of the foot at 2.54 Å", "beyond_the_edge_ang": -0.08, "above_the_edge_ang": -0.02, "energy_relative_to_that_in_the_terrace_eV": {"r²SCAN+rVV10": -0.14, "PBEsol": -0.13, "RPBE": -0.09}, "neighbours_from_the_guest_ang": ["Cu -1.26 -2.15 -0.05", "Cu 1.26 -2.15 -0.05", "Cu 2.51 0.00 -0.09", "Cu -2.51 0.00 -0.09", "Cu 0.00 -1.37 -2.13", "Cu -1.25 0.88 -2.03", "Cu 1.25 0.88 -2.03"]}, {"site": 3, "place": "in the foot", "nearest_atoms": "2 Cu of the terrace at 2.46 Å, 2 Cu of the edge at 2.47 Å, 2 Cu of the foot at 2.54 Å and 5 Cu beneath the surface at 2.59 to 2.70 Å", "beyond_the_edge_ang": 0.9, "above_the_edge_ang": -1.95, "energy_relative_to_that_in_the_terrace_eV": {"r²SCAN+rVV10": 0.49, "PBEsol": 0.44, "RPBE": 0.38}, "neighbours_from_the_guest_ang": ["Cu 1.28 2.10 -0.12", "Cu -1.28 2.10 -0.12", "Cu 1.27 -1.04 1.84", "Cu -1.27 -1.04 1.84", "Cu 2.53 -0.10 -0.09", "Cu -2.53 -0.10 -0.09", "Cu 1.27 0.56 -2.18", "Cu -1.27 0.56 -2.18", "Cu 0.00 -1.61 -2.17", "Cu 1.27 -2.38 -0.17", "Cu -1.27 -2.38 -0.17"]}, {"site": 4, "place": "added against the step", "nearest_atoms": "2 Cu of the edge at 2.45 Å, 1 Cu of the foot at 2.45 Å and 2 Cu of the terrace at 2.45 Å", "beyond_the_edge_ang": 2.05, "above_the_edge_ang": -0.13, "energy_relative_to_that_in_the_terrace_eV": {"r²SCAN+rVV10": 0.21, "PBEsol": 0.21, "RPBE": 0.2}, "neighbours_from_the_guest_ang": ["Cu 0.00 -1.33 -2.05", "Cu -1.26 -2.10 0.04", "Cu 1.26 -2.10 0.04", "Cu -1.27 0.92 -1.89", "Cu 1.27 0.92 -1.89"]}, {"site": 5, "place": "added on the terrace, in an hcp hollow", "nearest_atoms": "3 Cu of the terrace at 2.36 to 2.39 Å", "above_the_terrace's_plane_ang": 1.79, "energy_relative_to_that_in_the_terrace_eV": {"r²SCAN+rVV10": 1.03, "PBEsol": 1.04, "RPBE": 0.86}, "neighbours_from_the_guest_ang": ["Cu -1.32 -0.69 -1.83", "Cu 1.32 -0.69 -1.83", "Cu 0.00 1.54 -1.83"]}, {"site": 6, "place": "added on the terrace, in an fcc hollow", "nearest_atoms": "3 Cu of the terrace at 2.37 Å", "above_the_terrace's_plane_ang": 1.77, "energy_above_this_place's_lowest_in_the_relaxations_eV": {"PBEsol": 0.0}}], "clean_slab_in_PBEsol": {"work_function_eV": 4.75, "atom_of_the_terrace": {"neighbours_within_3.0_ang": 9, "filled_d_states'_centre_relative_to_the_Fermi_level_eV": -2.59}, "atom_of_the_foot": {"neighbours_within_3.0_ang": 11, "filled_d_states'_centre_relative_to_the_Fermi_level_eV": -2.82}, "atom_of_the_edge": {"neighbours_within_3.0_ang": 7, "filled_d_states'_centre_relative_to_the_Fermi_level_eV": -2.44}}, "bulk_lattices_ang": {"r²SCAN+rVV10": {"a": 3.571}, "PBEsol": {"a": 3.57}, "RPBE": {"a": 3.677}}, "doubts": ["Some of these results are doubtful; see the notes after them."], "notes_on_the_results": {"doubts": ["The binding is unusually sensitive to the k-mesh."]}, "run_times": ["r²SCAN+rVV10 fit of a bulk lattice, in VASP (1 atoms): 269 s on 16 vCPUs (AMD EPYC).", "PBEsol fit of a bulk lattice, in VASP (1 atoms): 50 s on 16 vCPUs (AMD EPYC).", "RPBE fit of a bulk lattice, in VASP (1 atoms): 55 s on 16 vCPUs (AMD EPYC).", "PBEsol relaxation of a slab, in VASP (27 atoms): 444 s on 16 vCPUs (AMD EPYC).", "PBEsol relaxation of a slab, in VASP, 6 runs (81 to 82 atoms): 806 to 1,335 s each on 32 vCPUs (AMD EPYC, Intel Xeon).", "PBEsol single point of a slab, in VASP, 6 runs (81 to 82 atoms): 844 to 1,381 s each on 32 vCPUs (AMD EPYC, Intel Xeon).", "r²SCAN+rVV10 single point of a slab, in VASP, 5 runs (81 to 82 atoms): 1,758 to 3,123 s each on 32 vCPUs (AMD EPYC, Intel Xeon).", "RPBE single point of a slab, in VASP, 5 runs (81 to 82 atoms): 954 to 2,607 s each on 32 vCPUs (AMD EPYC, Intel Xeon)."]}